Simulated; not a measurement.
{"material": "P2₁3 PtAl(100) on F-43m AlP(100)", "family": "metals on semiconductors and insulators", "design": {"substrate": "AlP", "film": "PtAl", "fit": 1}, "method": "One abrupt interface between two stoichiometric slabs in vacuum, at 0 K, with the film strained to the substrate. Indices are on the axes of each space group's standard setting. Each crystal was relaxed beforehand in r²SCAN+rVV10 in VASP. The learned potential PET-MAD ranked its faces and endings, and with D3 chose the arrangement, and but for magnetic metals and some other magnets set the film's thinning and inner displacements and each slab's far face, which DFT holds as they are. r²SCAN+rVV10 in our DFT code (PAW, 480 eV, dipole correction) relaxed up to 6 Å on each side of the interface, and the same atoms of each slab alone, for up to three pairs of endings. The values are those of the pair with the highest work of separation less the cost of its two cuts, which is the potential's less what the bare slabs gain in DFT. That pair's bare substrate is then looked up in a table, made once beforehand, of the slabs that this library's calculations relaxed for the same cut of that face. The lowest in the same cell and on the same k-mesh is taken, unless one on another mesh, or in a smaller cell that tiles this one, is clearly lower. Any with more paired anions is passed over. The table's slab is run as it stands, in this cell and on this k-mesh, and here it's 0.34 J/m² lower than the search's own. So the work of separation, the substrate's bare levels and the dipole are that slab's. The bare film is the search's own, and may not be its lowest. The field that carries the joined cell's band edges to the interface is still fitted with the search's own slab. Band edges are those of the unstrained bulk crystals in HSE06, plus any spin–orbit shift, lined up by the atoms' potentials in each slab's middle, and followed to the interface along any field there.", "check_against_measurements": {"summary": "The barriers were compared with published measurements on 249 pairs, whatever face was measured and with a pair's two barriers related by its measured gap, and were 0.45 eV off for electrons and 0.53 for holes (root mean square), with the largest misses on wide gaps. Their differences between two substrates under one metal beat predicting none, though for electrons only narrowly without the gaps of over 5 eV, but those between two metals on one substrate didn't: they were 0.44 eV off against 0.38, though 70% of those measured at 0.2 eV or more had the right sign. The works were compared with those of 62 pairs, mostly from liquid drops on ceramics or glass and then raised by 28% (the median by which the solid metals' calculated surface energies exceed their liquids' measured surface tensions), and were 0.76 J/m² too high on average, most of all on nitrides, SiC and diamond, and their differences were worse than predicting none (1.04 against 0.54 J/m²). The dipole is unchecked. Where two metals' barriers were calculated to differ by 0.65 eV or more, the measured difference was typically a third of that, so a ranking of metals is the calculation's, and may not hold in real contacts. The 25 electron barriers that were calculated at 0.6 eV or less, with 1.5 eV or more for holes, were 0.5 eV too low on average. About a fifth of the library was added after this comparison: most of its magnets, ordered alloys and semimetals, every crystal of over 24 atoms, and those with Pr, Nd or a noble gas. Eleven electron barriers with those metals, seven of them Cr's, were then 0.77 eV off, or 0.43 without Cr on BN, which was 2.2 eV too low. Three more were stopped unfinished.", "properties": {"electron barrier": {"bar": "missed, with an error in a change of substrate of 0.63 eV, against a bar of 0.40 and 1.31 for predicting no change", "least_change_taken_as_resolved": "0.65 eV"}, "hole barrier": {"bar": "missed, with an error in a change of substrate of 0.80 eV, against a bar of 0.40 and 1.71 for predicting no change", "least_change_taken_as_resolved": "0.8 eV"}}, "failed": {"a barrier's change between two metals on one substrate": "an error of 0.44 eV, against a bar of 0.40 and 0.38 for predicting no change", "work of separation": "an error in a change of 1.04 J/m², against a bar of 0.45 and 0.54 for predicting no change"}}, "known_limit": "Against measurements of liquid metals on crystals with a gap, this method's works of separation did worse than predicting no change. They are those of ideal, clean faces, and can be many times the measured ones, above all on diamond, SiC and nitrides. Our DFT code often warns that a k-mesh, which is shifted off Γ, lacks the crystal's symmetry. For 107 bulk crystals with that warning, the HSE06 gaps were within 0.1 eV of VASP's. Its effect on the slabs is untested.", "warnings": ["Nothing tests how far the two crystals would react in time, or whether this interface could be grown. Other faces, endings or oxygen contents can give very different values."], "caution": "Some of these results are doubtful; see the notes after them.", "substrate": {"formula": "AlP", "space_group": "F-43m", "lattice_lengths_A": [5.464, 5.464, 5.464], "face": "(100)", "cells_in_the_ending": 2, "outer_planes_before_relaxing": "P, Al₂ at 1.4 Å, P₂ at 2.7 Å", "on_the_relaxed_bare_face": "each element's outermost atom lies at a depth of 0.0 Å for P and 1.3 Å for Al", "hse06_gap_eV": 2.27, "r2scan_rvv10_gap_without_spin_orbit_coupling_eV": 1.86, "spin_orbit_coupling_included": false, "bare_ionisation_energy_eV": null, "bare_electron_affinity_eV": null}, "film": {"formula": "PtAl", "space_group": "P2_13", "lattice_lengths_A": [4.869, 4.869, 4.869], "face": "(100)", "cells_in_the_ending": 1, "outer_planes_before_relaxing": "PtAl, PtAl at 0.9 Å, PtAl at 2.4 Å", "on_the_relaxed_bare_face": "each element's outermost atom lies at a depth of 0.0 Å for Al and 0.0 Å for Pt", "note": "The lattice lengths are the unstrained crystal's, and the bare levels the strained film's.", "bare_work_function_eV": 4.57}, "fit": "5 cells of PtAl(100) on 8 of AlP(100), in 119.4 Å² and 212 atoms; the film is strained by +0.4% and +0.4% in the plane and −0.2% along its normal", "values": {"electron_barrier_eV": 1.01, "hole_barrier_eV": 1.25, "work_of_separation_J_per_m2": 1.76, "shortest_distance_across_A": 2.32, "interface_dipole_eV": null}, "standard_errors": {}, "definitions": {"electron_barrier_eV": "The substrate's conduction edge less the Fermi level.", "hole_barrier_eV": "The Fermi level less the substrate's valence edge.", "work_of_separation_J_per_m2": "The energy to part the interface into two relaxed slabs, with the film still strained.", "shortest_distance_across_A": "The shortest distance between an atom of the substrate and one of the film.", "interface_dipole_eV": "How far joining raises the film's levels against the substrate's, from where a common vacuum level puts them."}, "search": ["the learned potential PET-MAD, with D3's dispersion, relaxed 32 placings of 2 pairs of endings, and has a work of separation of 2.19 J/m² for this one, against its own bare slabs", "AlP(100) is made neutral by a partly filled outer plane, and ends, before relaxing and in 2 cells of its face, in P, Al₂ at 1.4 Å, P₂ at 2.7 Å", "PtAl ends, before relaxing and in one cell of its face, in PtAl, PtAl at 0.9 Å, PtAl at 2.4 Å", "PtAl is chiral, and the search may have laid it in either hand"], "other_endings": null, "bonding": "shortest distance across 2.32 Å (Al–P, the film's atom first); contacts within 1.17 times their covalent radii and 0.7 Å of both atoms' shortest: Al–P 5.0 per nm² at 2.32–2.62 Å, Pt–P 5.9 per nm² at 2.35–2.66 Å, Pt–Al 7.5 per nm² at 2.45–2.90 Å, Al–Al 3.3 per nm² at 2.73–2.77 Å", "structure": {"cell_A": [[7.727, 7.727, 0.0], [-7.727, 7.727, 0.0], [0.0, 0.0, 44.8]], "symbols": "P Al Al P P Al Al P P Al Al P P Al Al P P Al Al P P Al Al P P Al Al P P Al Al P P Al Al P P Al Al P P Al Al P P Al Al P P Al Al P P Al Al P P Al Al P P Al Al P P Al Al P P Al Al P P Al Al P P Al Al P P Al Al P P Al Al P P Al Al P P Al Al P P Al Al P P Al Al P P Al Al P P Al Al P Pt Al Al Pt Pt Al Al Pt Pt Al Al Pt Pt Al Al Pt Pt Al Al Pt Pt Al Al Pt Pt Al Al Pt Pt Al Al Pt Pt Al Al Pt Pt Al Al Pt Pt Al Al Pt Pt Al Al Pt Pt Al Al Pt Pt Al Al Pt Pt Al Al Pt Pt Al Al Pt Pt Al Al Pt Pt Al Al Pt Pt Al Al Pt Pt Al Al Pt Pt Al Al Pt Pt Al Al Pt Pt Al Al Pt Pt Al Al Pt Pt Al Al Pt", "substrate_atoms": 112, "positions_from_the_learned_potential_A": [[-1.93, 3.85, 7.04], [-7.23, 7.73, 8.74], [-0.5, 3.87, 8.74], [-0.0, 5.8, 10.01], [0.0, 1.93, 10.01], [-1.93, 5.83, 11.39], [5.8, 9.63, 11.39], [-1.93, 3.86, 12.73], [1.93, 3.86, 12.77], [-3.86, 3.86, 14.11], [0.0, 3.86, 14.11], [0.0, 5.8, 15.47], [0.0, 1.93, 15.47], [1.93, 1.93, 16.84], [-1.93, 1.93, 16.84], [-1.93, 3.86, 18.21], [1.93, 3.86, 18.21], [-3.86, 3.86, 19.57], [0.0, 3.86, 19.57], [-0.02, 5.81, 20.96], [-0.03, 1.92, 20.9], [-1.98, 5.8, 22.32], [5.84, 9.58, 22.35], [-1.96, 3.81, 23.65], [1.82, 3.84, 23.58], [0.23, 15.04, 25.2], [-0.09, 4.06, 25.05], [0.62, 1.87, 26.06], [-5.79, 7.71, 7.04], [-3.37, 3.86, 8.74], [-4.36, 7.73, 8.74], [-3.87, 9.66, 10.01], [-3.86, 5.79, 10.01], [1.93, 1.96, 11.39], [1.93, 13.49, 11.39], [-5.79, 7.72, 12.73], [-1.93, 7.73, 12.77], [-7.73, 7.73, 14.11], [-3.86, 7.73, 14.11], [-3.86, 9.66, 15.47], [-3.86, 5.8, 15.47], [-1.93, 5.8, 16.84], [-5.8, 5.8, 16.84], [-5.8, 7.73, 18.21], [-1.93, 7.73, 18.21], [-7.73, 7.73, 19.57], [-3.86, 7.73, 19.57], [-3.85, 9.66, 20.96], [-3.85, 5.79, 20.9], [1.87, 1.9, 22.25], [1.97, 13.48, 22.25], [-5.78, 7.68, 23.58], [-1.92, 7.79, 23.66], [3.89, 11.38, 25.12], [-3.9, 8.07, 24.96], [-3.51, 5.88, 26.04], [1.93, 7.71, 7.04], [-3.37, 11.59, 8.74], [3.37, 7.73, 8.74], [3.86, 9.66, 10.01], [3.87, 5.79, 10.01], [1.93, 9.69, 11.39], [1.93, 5.76, 11.39], [1.93, 7.72, 12.73], [5.79, 7.73, 12.77], [0.0, 7.73, 14.11], [3.86, 7.73, 14.11], [3.86, 9.66, 15.47], [3.86, 5.8, 15.47], [-1.93, 13.52, 16.84], [1.93, 5.8, 16.84], [1.93, 7.73, 18.21], [5.8, 7.73, 18.21], [0.0, 7.73, 19.57], [3.86, 7.73, 19.57], [3.9, 9.64, 20.96], [3.85, 5.81, 20.92], [1.94, 9.64, 22.28], [1.94, 5.81, 22.29], [1.93, 7.74, 23.69], [5.87, 7.7, 23.85], [-3.97, 11.24, 24.87], [3.82, 7.93, 25.14], [3.19, 5.55, 26.0], [-1.93, 11.58, 7.04], [0.49, 7.73, 8.74], [-0.5, 11.59, 8.74], [-0.0, 13.52, 10.01], [0.0, 9.66, 10.01], [5.8, 5.83, 11.39], [-1.93, 9.63, 11.39], [-1.93, 11.59, 12.73], [1.93, 11.59, 12.77], [3.86, 3.86, 14.11], [-0.0, 11.59, 14.11], [-0.0, 13.52, 15.47], [0.0, 9.66, 15.47], [1.93, 9.66, 16.84], [-1.93, 9.66, 16.84], [-1.93, 11.59, 18.21], [1.93, 11.59, 18.21], [3.86, 3.86, 19.57], [-0.0, 11.59, 19.57], [-0.01, 13.52, 20.96], [0.02, 9.66, 20.91], [5.75, 5.88, 22.31], [-1.87, 9.73, 22.3], [-1.95, 11.7, 23.64], [2.0, 11.56, 23.64], [-0.01, 7.4, 25.01], [0.1, 11.92, 24.98], [-0.94, 10.09, 26.08], [2.19, 4.94, 37.71], [0.59, 2.94, 37.76], [-0.11, 5.67, 37.03], [-4.84, 9.82, 36.94], [1.8, 6.67, 35.35], [1.94, 4.03, 35.41], [4.14, 5.9, 34.52], [-0.38, 4.84, 34.5], [2.24, 4.93, 32.99], [0.58, 2.92, 32.99], [-0.07, 5.72, 32.09], [-4.84, 9.87, 32.09], [1.85, 6.72, 30.57], [1.93, 4.07, 30.61], [4.15, 5.9, 29.74], [-0.36, 4.84, 29.68], [2.24, 5.02, 28.15], [0.66, 3.04, 28.19], [-0.03, 5.74, 27.18], [-4.68, 9.68, 26.83], [-0.9, 11.12, 37.71], [-2.5, 9.12, 37.76], [-3.2, 11.85, 37.03], [-0.2, 8.27, 36.94], [-1.29, 12.85, 35.35], [-1.15, 10.21, 35.41], [1.04, 12.08, 34.52], [-3.47, 11.02, 34.5], [-0.85, 11.11, 32.99], [-2.51, 9.1, 32.99], [-3.17, 11.89, 32.1], [-0.2, 8.33, 32.08], [-1.26, 12.84, 30.58], [-1.17, 10.21, 30.59], [1.05, 12.07, 29.63], [-3.54, 10.95, 29.65], [-0.89, 11.19, 28.23], [-2.57, 9.06, 28.06], [-3.12, 11.92, 27.38], [-0.17, 8.26, 27.31], [-7.09, 8.03, 37.71], [-0.95, 13.75, 37.76], [6.07, 8.76, 37.03], [1.34, 12.91, 36.94], [0.26, 2.03, 35.35], [0.39, 14.84, 35.41], [-5.14, 8.99, 34.52], [5.8, 7.93, 34.5], [-7.03, 8.02, 32.99], [-0.97, 13.73, 32.99], [6.11, 8.82, 32.11], [1.35, 12.95, 32.08], [0.26, 2.04, 30.56], [0.38, 14.86, 30.6], [-5.14, 8.96, 29.71], [5.81, 7.98, 29.67], [-7.01, 8.1, 28.21], [-0.99, 13.77, 28.13], [6.12, 8.91, 27.32], [1.04, 13.2, 26.92], [-2.45, 6.48, 37.71], [-4.04, 4.48, 37.76], [-4.75, 7.22, 37.03], [-1.75, 3.64, 36.94], [-2.83, 8.21, 35.35], [-2.7, 5.57, 35.41], [-0.5, 7.45, 34.52], [-5.01, 6.38, 34.5], [-2.4, 6.48, 32.99], [-4.06, 4.46, 32.99], [-4.71, 7.25, 32.11], [-1.75, 3.7, 32.07], [-2.83, 8.2, 30.55], [-2.7, 5.59, 30.57], [-0.48, 7.41, 29.69], [-5.05, 6.3, 29.68], [-2.4, 6.47, 28.14], [-4.13, 4.4, 28.06], [-4.83, 7.23, 27.4], [-1.73, 3.67, 27.32], [3.73, 9.57, 37.71], [2.14, 7.57, 37.76], [1.43, 10.31, 37.03], [4.43, 6.73, 36.94], [3.35, 11.31, 35.35], [3.48, 8.66, 35.41], [-2.05, 2.81, 34.52], [1.17, 9.47, 34.5], [3.78, 9.57, 32.99], [2.12, 7.55, 32.99], [1.47, 10.35, 32.08], [4.45, 6.79, 32.1], [3.37, 11.29, 30.51], [3.51, 8.72, 30.55], [-2.1, 2.8, 29.65], [1.19, 9.49, 29.62], [3.71, 9.72, 26.94], [2.13, 7.67, 28.05], [1.35, 10.41, 27.13], [4.52, 6.94, 27.4]], "relaxed_positions_A": [[-1.93, 3.85, 7.04], [-7.23, 7.73, 8.74], [-0.5, 3.87, 8.74], [-0.0, 5.8, 10.01], [0.0, 1.93, 10.01], [-1.93, 5.83, 11.39], [5.8, 9.63, 11.39], [-1.93, 3.86, 12.73], [1.93, 3.86, 12.77], [-3.86, 3.86, 14.11], [0.0, 3.86, 14.11], [0.0, 5.8, 15.47], [0.0, 1.93, 15.47], [1.93, 1.93, 16.84], [-1.93, 1.93, 16.84], [-1.93, 3.86, 18.21], [1.93, 3.86, 18.21], [-3.86, 3.86, 19.57], [0.0, 3.86, 19.57], [-0.02, 5.81, 20.96], [-0.03, 1.92, 20.9], [-1.98, 5.8, 22.33], [5.84, 9.59, 22.37], [-1.97, 3.82, 23.66], [1.84, 3.84, 23.58], [0.22, 15.01, 25.23], [-0.06, 4.07, 25.03], [0.54, 1.87, 26.06], [-5.79, 7.71, 7.04], [-3.37, 3.86, 8.74], [-4.36, 7.73, 8.74], [-3.87, 9.66, 10.01], [-3.86, 5.79, 10.01], [1.93, 1.96, 11.39], [1.93, 13.49, 11.39], [-5.79, 7.72, 12.73], [-1.93, 7.73, 12.77], [-7.73, 7.73, 14.11], [-3.86, 7.73, 14.11], [-3.86, 9.66, 15.47], [-3.86, 5.8, 15.47], [-1.93, 5.8, 16.84], [-5.8, 5.8, 16.84], [-5.8, 7.73, 18.21], [-1.93, 7.73, 18.21], [-7.73, 7.73, 19.57], [-3.86, 7.73, 19.57], [-3.86, 9.66, 20.96], [-3.85, 5.79, 20.91], [1.87, 1.89, 22.26], [1.97, 13.47, 22.28], [-5.78, 7.68, 23.61], [-1.94, 7.8, 23.66], [3.9, 11.4, 25.17], [-3.92, 8.08, 25.0], [-3.5, 5.91, 26.05], [1.93, 7.71, 7.04], [-3.37, 11.59, 8.74], [3.37, 7.73, 8.74], [3.86, 9.66, 10.01], [3.87, 5.79, 10.01], [1.93, 9.69, 11.39], [1.93, 5.76, 11.39], [1.93, 7.72, 12.73], [5.79, 7.73, 12.77], [0.0, 7.73, 14.11], [3.86, 7.73, 14.11], [3.86, 9.66, 15.47], [3.86, 5.8, 15.47], [-1.93, 13.52, 16.84], [1.93, 5.8, 16.84], [1.93, 7.73, 18.21], [5.8, 7.73, 18.21], [0.0, 7.73, 19.57], [3.86, 7.73, 19.57], [3.9, 9.64, 20.97], [3.85, 5.82, 20.91], [1.93, 9.65, 22.3], [1.94, 5.82, 22.3], [1.94, 7.75, 23.71], [5.88, 7.7, 23.85], [-3.96, 11.22, 24.9], [3.86, 7.9, 25.14], [3.24, 5.56, 25.98], [-1.93, 11.58, 7.04], [0.49, 7.73, 8.74], [-0.5, 11.59, 8.74], [-0.0, 13.52, 10.01], [0.0, 9.66, 10.01], [5.8, 5.83, 11.39], [-1.93, 9.63, 11.39], [-1.93, 11.59, 12.73], [1.93, 11.59, 12.77], [3.86, 3.86, 14.11], [0.0, 11.59, 14.11], [0.0, 13.52, 15.47], [0.0, 9.66, 15.47], [1.93, 9.66, 16.84], [-1.93, 9.66, 16.84], [-1.93, 11.59, 18.21], [1.93, 11.59, 18.21], [3.86, 3.86, 19.57], [0.0, 11.59, 19.57], [-0.01, 13.52, 20.96], [0.02, 9.66, 20.91], [5.75, 5.88, 22.3], [-1.88, 9.73, 22.29], [-1.96, 11.69, 23.63], [2.0, 11.55, 23.68], [-0.02, 7.46, 25.01], [0.05, 11.9, 24.99], [-1.0, 10.06, 26.06], [2.2, 4.93, 37.72], [0.61, 2.93, 37.77], [-0.1, 5.67, 37.05], [-4.83, 9.81, 36.96], [1.82, 6.66, 35.36], [1.95, 4.02, 35.42], [4.15, 5.89, 34.53], [-0.37, 4.83, 34.52], [2.25, 4.92, 33.01], [0.59, 2.91, 33.0], [-0.07, 5.71, 32.1], [-4.82, 9.85, 32.11], [1.85, 6.7, 30.6], [1.94, 4.07, 30.6], [4.15, 5.89, 29.76], [-0.35, 4.83, 29.67], [2.25, 5.05, 28.17], [0.72, 3.01, 28.19], [-0.05, 5.75, 27.2], [-4.72, 9.68, 26.89], [-0.89, 11.11, 37.72], [-2.48, 9.11, 37.77], [-3.19, 11.85, 37.05], [-0.19, 8.26, 36.96], [-1.28, 12.84, 35.36], [-1.14, 10.2, 35.42], [1.06, 12.08, 34.53], [-3.46, 11.01, 34.52], [-0.84, 11.11, 33.01], [-2.5, 9.09, 33.0], [-3.17, 11.88, 32.11], [-0.18, 8.32, 32.1], [-1.25, 12.85, 30.6], [-1.18, 10.21, 30.61], [1.06, 12.07, 29.64], [-3.52, 10.96, 29.69], [-0.92, 11.16, 28.26], [-2.58, 9.03, 28.06], [-3.13, 11.9, 27.41], [-0.15, 8.27, 27.33], [-7.07, 8.02, 37.72], [-0.94, 13.75, 37.77], [6.08, 8.76, 37.05], [1.35, 12.9, 36.96], [0.27, 2.03, 35.36], [0.4, 14.84, 35.42], [-5.12, 8.98, 34.53], [5.82, 7.92, 34.52], [-7.02, 8.01, 33.01], [-0.96, 13.73, 33.0], [6.11, 8.82, 32.12], [1.37, 12.95, 32.11], [0.29, 2.05, 30.57], [0.39, 14.87, 30.61], [-5.13, 8.98, 29.69], [5.81, 7.97, 29.7], [-7.03, 8.06, 28.22], [-1.01, 13.75, 28.15], [6.1, 8.93, 27.37], [1.04, 13.16, 26.94], [-2.44, 6.47, 37.72], [-4.03, 4.47, 37.77], [-4.74, 7.21, 37.05], [-1.74, 3.63, 36.96], [-2.82, 8.21, 35.36], [-2.69, 5.56, 35.42], [-0.49, 7.44, 34.53], [-5.0, 6.38, 34.52], [-2.38, 6.47, 33.01], [-4.05, 4.45, 33.0], [-4.7, 7.25, 32.12], [-1.73, 3.68, 32.11], [-2.81, 8.2, 30.55], [-2.68, 5.58, 30.58], [-0.47, 7.41, 29.69], [-5.03, 6.29, 29.73], [-2.41, 6.45, 28.18], [-4.18, 4.38, 28.05], [-4.83, 7.21, 27.44], [-1.75, 3.69, 27.35], [3.74, 9.57, 37.72], [2.15, 7.57, 37.77], [1.45, 10.3, 37.05], [4.44, 6.72, 36.96], [3.36, 11.3, 35.36], [3.49, 8.65, 35.42], [-2.03, 2.8, 34.53], [1.18, 9.47, 34.52], [3.8, 9.56, 33.01], [2.14, 7.55, 33.0], [1.48, 10.35, 32.1], [4.46, 6.78, 32.12], [3.38, 11.27, 30.53], [3.51, 8.72, 30.56], [-2.08, 2.8, 29.68], [1.2, 9.49, 29.67], [3.68, 9.7, 26.97], [2.13, 7.67, 28.09], [1.32, 10.45, 27.18], [4.51, 6.95, 27.42]], "largest_force_eV_per_A": 0.022}, "notes_on_the_results": {"warnings": ["The slab of AlP carries a field, by which its levels are put 0.15 eV higher at the interface than in its middle. The values are less sure for that.", "Alone, the slab of AlP has states deep in its gap, as a face that isn't fully reconstructed does. Its bare levels, the dipole and the work may therefore be far from a real surface's, and so may the line-up where the crystals hardly bond.", "Alone, the slab of AlP has rearranged, moving an atom of P by 4.1 Å. Its bare levels are that slab's, and the work is measured against it.", "The method joins the film to the table's slab again only where under 0.5 J/m² of work is left, so this joined cell is the search's own, and may not be the lowest. A lower one would have a higher work, and could have another line-up and dipole.", "The comparison with measurements had each search's own bare slabs and joined cell, so it doesn't test a work that is found this way."], "why_null": "Values of bare_ionisation_energy_eV, bare_electron_affinity_eV, interface_dipole_eV and other_endings that aren't known to be sound are left out."}, "run_times": ["structure search with the learned potential PET-MAD and D3 (212 atoms): 480 s on 16 vCPUs (AMD EPYC).", "r²SCAN+rVV10 potentials and edges of a bulk crystal in our DFT code (2 atoms): 12 s on 16 vCPUs (AMD EPYC).", "HSE06 band edges of a bulk crystal in our DFT code (2 atoms): 4 s on 16 vCPUs (AMD EPYC).", "r²SCAN+rVV10 relaxation of a slab in our DFT code, 5 runs (100 to 212 atoms): 85 to 425 s each on 16 vCPUs (AMD EPYC, Intel Xeon).", "r²SCAN+rVV10 single point of a slab in our DFT code, 2 runs (212 atoms): 234 to 412 s each on 60 vCPUs (AMD EPYC).", "r²SCAN+rVV10 single point of a slab in our DFT code, 3 runs (100 to 112 atoms): 75 to 270 s each on 16 vCPUs (AMD EPYC, Intel Xeon).", "r²SCAN+rVV10 single point of the table's slab in our DFT code (112 atoms): 82 s on 16 vCPUs (Intel Xeon).", "HSE06 band edges of AlP, at listed points and over the zone, in our DFT code (2 atoms): 7 s on 16 vCPUs (Intel Xeon)."]}